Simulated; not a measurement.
{"property": "nucleation of a metal on a surface: a small cluster", "metal": "W", "atoms": 3, "substrate": "bare GaAs(110)", "series": ["W clusters on bare GaAs(110), by the number of atoms", "Clusters of 3 atoms on bare GaAs(110), by the metal", "Clusters of 3 W atoms, by the substrate"], "slab": "The slab was cut from the bulk crystal, with 5 atomic layers and a bare, relaxed back. The lowest 2 are held. Its cell has 60 atoms.", "method": "Plane-wave PAW DFT in our DFT code, with a dipole correction, a 2×2 k-mesh shifted off Γ and 0.03 eV of Gaussian smearing, from which the energies are extrapolated to none. r²SCAN+rVV10 (cutoff 450 eV) chose the structures. PBEsol (420 eV) and rev-vdW-DF2 (420 eV) relaxed those again wherever they give a value, with no wider search. All are on r²SCAN+rVV10's lattice. In our DFT code each final energy had a search for lower electronic states with collinear spins, which doesn't try every magnetic order. There is no spin–orbit, zero-point or thermal term, and no vibrations were calculated. The free atom is in each method's lowest state, which needn't be the real atom's.", "search": "The learned potentials PET-MAD-S v1.6.0 and PET-OMat-S v1.0.0 (with D3) and a third one relaxed 594 random, grown and altered starts, some of them as deep as the lone adatom, and any that split or came within 4.3 Å of its periodic image was dropped. r²SCAN+rVV10 at 450 eV on a 1×1 k-mesh shifted off Γ began to relax 13 of their low structures, and went on with 4, of which 2 had the full settings. A potential also chose some of the relaxations' steps, but every structure here ends on DFT's own forces (at most 0.06 eV/Å, or 0.08 in the other relaxed methods). The lone adatom was relaxed from a structure that another search had found.", "definitions": "On the learned potentials most of this metal's clusters break bonds of this surface, so flat and heaped ones aren't compared. The energies are of the lowest structure that was met by relaxing clusters onto the surface, and include any reaction, so the binding against free atoms is only a lower bound. A positive binding is a gain.", "known_errors": "This method missed our own marks against measurements. In r²SCAN+rVV10, dimers' binding on metals had a median error of 47% (0.09 eV; always guessing the measured median gives 34%), too strong in 6 of 14, with the right sign in 10 of 11 changes over 0.1 eV. Lone atoms' binding, nearly all on metals, had a median error of 26% (0.53 eV; always guessing the measured median gives 15%), too strong in 21 of 26, with the right sign in 48 of 62 changes over 0.1 eV. Whether the flat cluster of six is the lower gave the observed wetting in 50 of 59 pairs, and wrongly said 'wets' in 9 and 'does not wet' in 0, while guessing that metals alone are wetted gets 50. No nitride, silica or passivated face was among these. A search of twice the effort from another seed, on 5 random pairs of this sort, ended over 0.1 eV lower for 3 of 10 structures and as much higher for 1 (by at most 0.6 eV, or 4% of that one's binding against free atoms).", "doubts": ["Some of these results are doubtful; see the notes after them."], "energies_eV": {"binding per atom, against lone adatoms": {"r²SCAN+rVV10": 0.9, "PBEsol": 0.72, "rev-vdW-DF2": 0.75}, "energy per atom over the bulk metal": {"r²SCAN+rVV10": 2.66, "PBEsol": 2.47, "rev-vdW-DF2": 2.42}, "binding per atom, against free atoms": {"r²SCAN+rVV10": 5.69, "PBEsol": 6.67, "rev-vdW-DF2": 6.31}}, "agreement_on_the_sign": {"binding per atom, against lone adatoms": "all 3 methods agree"}, "structures_in_r²SCAN+rVV10": {"surface_cell_ang": [[11.98, 0.0], [0.0, 11.3]], "lowest": {"shape": "planar", "distances_between_neighbours_ang": [2.38, 2.41, 2.69], "each_atom's_nearest_in_the_slab_ang": ["As 2.51, Ga 2.52, Ga 2.54, Ga 2.56", "As 2.50, As 2.66, Ga 2.78", "As 2.47, Ga 2.49, Ga 2.70, As 2.72, Ga 2.78"], "heights_over_the_clean_slab's_highest_atom_but_H_ang": [0.37, 0.92, -0.45], "slab_bonds_parted": {"As–Ga": 3}, "largest_move_of_a_slab_atom_but_H_ang": 2.96, "bader_charge_e": 1.32, "atoms'_Hirshfeld_moments_muB": [0.0, 0.0, 0.0], "moment_of_the_cell_muB": 0.0, "highest_filled_and_lowest_empty_level_on_the_mesh_from_the_vacuum_eV": [-5.1, -4.34], "binding_within_the_cluster_lifted_off_and_frozen_eV": 7.04, "binding_of_that_frozen_cluster_to_the_slab_eV": 10.03, "distance_to_its_periodic_image_ang": 8.9, "atoms_from_its_middle_ang": ["W -0.97 -1.15 0.09", "W 1.15 -0.13 0.64", "W -0.18 1.29 -0.73"], "nearest_slab_atoms_ang": ["As 1.29 1.21 -2.71", "Ga 1.76 2.81 -0.40", "As -0.91 0.66 1.82", "Ga -2.44 -2.89 -0.97", "Ga 0.98 -2.63 -0.59", "Ga -0.98 -0.65 -2.43", "As 3.26 -1.40 -0.36", "Ga -2.48 2.84 -0.64", "As -0.45 4.15 -0.29", "As -2.59 1.25 -2.55"]}}, "lone_adatom": {"binding_against_the_free_atom_eV": {"r²SCAN+rVV10": 4.79, "PBEsol": 5.95, "rev-vdW-DF2": 5.56}, "in_r²SCAN+rVV10": {"each_atom's_nearest_in_the_slab_ang": ["As 2.25, Ga 2.40, Ga 2.43"], "heights_over_the_clean_slab's_highest_atom_but_H_ang": [-1.01], "slab_bonds_parted": {"As–Ga": 1}, "largest_move_of_a_slab_atom_but_H_ang": 1.83, "bader_charge_e": 0.5, "atoms'_Hirshfeld_moments_muB": [0.0], "moment_of_the_cell_muB": 0.0, "highest_filled_and_lowest_empty_level_on_the_mesh_from_the_vacuum_eV": [-5.17, -3.77]}}, "free_atom's_unpaired_electrons": {"r²SCAN+rVV10": 6.0, "PBEsol": 6.0, "rev-vdW-DF2": 6.0, "HSE06+D3(BJ)": 6.0, "r²SCAN+rVV10 in VASP": 6.0}, "bulk_metal_cohesive_energy_eV": {"r²SCAN+rVV10": 8.35, "PBEsol": 9.14, "rev-vdW-DF2": 8.73}, "clean_slab_in_r²SCAN+rVV10": {"band_edges_from_the_vacuum_on_a_2x2_mesh_through_Gamma_eV": [-5.17, -4.16]}, "other_runs": "Those of the lone adatom, the clean slab and the other references are in this pair's record of two atoms, and each smaller cluster's in its own.", "notes_on_the_results": {"doubts": ["Under the lone adatom, a slab atom over 4.5 Å away moved by 0.5 Å, so its energy may include a change of the surface itself.", "The lone adatom lies 1.0 Å below the slab's highest atom but H, and so in the surface or a hollow of it.", "On the learned potentials, bonds of the slab parted under 75% of the clusters of four that were let down on it. Such structures are many, so a lower one may well have been missed, for the lone adatom too.", "The program questioned the state or energy of the lone adatom in HSE06+D3(BJ) (dispersion_reference_change)."]}, "run_times": ["relaxations with a learned potential, and not DFT, 2 runs (63 atoms): 8 s each on one shared H100.", "search for a cluster's structures on the learned potential PET-MAD-S v1.6.0 (63 atoms): 745 s on 8 vCPUs (AMD EPYC).", "search for a cluster's structures on the learned potential PET-OMat-S v1.0.0 (63 atoms): 474 s on 8 vCPUs (AMD EPYC).", "r²SCAN+rVV10 points of a first look at a cluster, in our DFT code, 6 runs (63 atoms): 283 to 634 s each on 8 vCPUs (AMD EPYC, Intel Xeon).", "r²SCAN+rVV10 points of a first look at a cluster (first steps chosen on PET-MAD-S v1.6.0, corrected to them), in our DFT code (63 atoms): 184 s on 8 vCPUs (AMD EPYC).", "r²SCAN+rVV10 points of a first look at a cluster (first steps chosen on PET-OMat-S v1.0.0, corrected to them), in our DFT code (63 atoms): 233 s on 8 vCPUs (AMD EPYC).", "r²SCAN+rVV10 points that relax a cluster, in our DFT code, 3 runs (63 atoms): 30 to 66 s each on 8 vCPUs (AMD EPYC).", "r²SCAN+rVV10 points that relax a cluster (first steps chosen on PET-MAD-S v1.6.0, corrected to them), in our DFT code (63 atoms): 116 s on 8 vCPUs (AMD EPYC).", "r²SCAN+rVV10 points that relax a cluster, with the search for lower states, in our DFT code, 2 runs (63 atoms): 415 to 1,016 s each on 16 vCPUs (Intel Xeon).", "search for a cluster's structures at the lone adatom's depth, on the learned potential PET-MAD-S v1.6.0, 2 runs (63 atoms): 65 to 76 s each on 16 vCPUs (Intel Xeon).", "search for a cluster's structures at the lone adatom's depth, on the learned potential PET-OMat-S v1.0.0, 2 runs (63 atoms): 66 to 122 s each on 16 vCPUs (AMD EPYC).", "r²SCAN+rVV10 points of a first look at a cluster (first steps chosen on PET-MAD-S v1.6.0, corrected to them), in our DFT code, 2 runs (63 atoms): 39 to 45 s each on one H100.", "r²SCAN+rVV10 points of a first look at a cluster (first steps chosen on PET-OMat-S v1.0.0, corrected to them), in our DFT code, 3 runs (63 atoms): 22 to 45 s each on one H100.", "PBEsol points that relax a cluster, with the search for lower states, in our DFT code (63 atoms): 158 s on 16 vCPUs (AMD EPYC).", "rev-vdW-DF2 points that relax a cluster, with the search for lower states, in our DFT code (63 atoms): 210 s on 16 vCPUs (AMD EPYC).", "r²SCAN+rVV10 single points of a cluster lifted off its slab, with the search for lower states, in our DFT code (3 atoms): 126 s on 8 vCPUs (AMD EPYC 9755)."]}